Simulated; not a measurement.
{"material": "Ia-3 Lu₂O₃(100) on I-42m Cu₂ZnGeS₄(001)", "family": "junctions of semiconductors and insulators", "design": {"substrate": "Cu2ZnGeS4", "film": "Lu2O3", "fit": 1}, "method": "One abrupt interface between two stoichiometric slabs in vacuum, at 0 K, with the film strained to the substrate. Indices are on the axes of each space group's standard setting. Each crystal was relaxed beforehand in r²SCAN+rVV10 in VASP. The learned potential PET-MAD ranked its faces and endings, and with D3 chose the arrangement, and but for magnetic metals and some other magnets set the film's thinning and inner displacements and each slab's far face, which DFT holds as they are. r²SCAN+rVV10 in our DFT code (PAW, 480 eV, dipole correction) relaxed up to 6 Å on each side of the interface, and the same atoms of each slab alone, for up to three pairs of endings. The values are those of the pair with the highest work of separation less the cost of its two cuts, which is the potential's less what the bare slabs gain in DFT. Band edges are those of the unstrained bulk crystals in HSE06, plus any spin–orbit shift from r²SCAN in VASP, lined up by the atoms' potentials in each slab's middle, and followed to the interface along any field there.", "check_against_measurements": {"summary": "The valence offsets were compared with published measurements on 103 pairs, whatever face was measured, and the conduction offsets on 40, many of them derived from measured gaps. They were 0.91 and 0.93 eV off (root mean square). Half of the valence offsets were within 0.38 eV, but 19 missed by over 1 eV, and the worst by 3.9 eV. Sorted afterwards, those with a face that is said to be made neutral by a partly filled plane, or with a warning of a field, did no better than predicting no change, and those with a gap of over 6 eV were about 1.2 eV off. The work and the dipole are unchecked. About a fifth of the library was added after this comparison: most of its magnets, ordered alloys and semimetals, every crystal of over 24 atoms, and those with Pr, Nd or a noble gas.", "properties": {"valence offset": {"bar": "missed, with a mean error in a change of 0.92 eV, against a bar of 0.35 and 1.76 for predicting no change", "least_change_taken_as_resolved": "0.95 eV"}, "conduction offset": {"bar": "missed, with a mean error in a change of 0.70 eV, against a bar of 0.35 and 1.42 for predicting no change", "least_change_taken_as_resolved": "0.95 eV"}}}, "warnings": ["The 4f electrons of Lu are held in the core, as for a trivalent atom, by pslibrary's PAW files with an added f projector that was set by agreement with VASP.", "Only those faces of Lu₂O₃ that have small cells were tried, so it may have one of lower energy.", "Nothing tests how far the two crystals would react in time, or whether this interface could be grown. Other faces, endings or oxygen contents can give very different values."], "caution": "Some of these results are doubtful; see the notes after them.", "substrate": {"formula": "Cu2ZnGeS4", "space_group": "I-42m", "face": "(001)", "cells_in_the_ending": 1, "outer_planes_before_relaxing": "Cu, S₂ at 1.3 Å, ZnGe at 2.6 Å (the cut goes through a plane of Cu₂, and leaves it partly filled, with Cu)", "on_the_relaxed_bare_face": "each element's outermost atom lies at a depth of 0.0 Å for Cu, 0.3 Å for S, 1.6 Å for Zn and 1.7 Å for Ge", "hse06_gap_eV": 1.66, "r2scan_rvv10_gap_without_spin_orbit_coupling_eV": 0.8, "spin_orbit_coupling_included": true, "bare_ionisation_energy_eV": 5.42, "bare_electron_affinity_eV": 3.75}, "film": {"formula": "Lu2O3", "space_group": "Ia-3", "face": "(100)", "cells_in_the_ending": 1, "outer_planes_before_relaxing": "O, Lu₂ at 1.2 Å, Lu₂ at 1.6 Å, O₇ at 2.4 Å (the cut goes through a plane of O₈, and leaves it partly filled, with O)", "on_the_relaxed_bare_face": "each element's outermost atom lies at a depth of 0.0 Å for O and 1.2 Å for Lu", "note": "The lattice lengths are the unstrained crystal's, and the bare levels the strained film's.", "hse06_gap_eV": 5.72, "r2scan_rvv10_gap_without_spin_orbit_coupling_eV": 4.64, "spin_orbit_coupling_included": true, "bare_ionisation_energy_eV": 6.06, "bare_electron_affinity_eV": 0.34}, "fit": "1 cell of Lu₂O₃(100) on 4 of Cu₂ZnGeS₄(001), with [001] along [100], in 110.8 Å² and 320 atoms; the film is strained by +2.8% and +2.8% in the plane and −3.0% along its normal", "values": {"valence_offset_eV": -1.86, "conduction_offset_eV": 2.19, "work_of_separation_J_per_m2": 1.08, "shortest_distance_across_A": 1.86, "interface_dipole_eV": -1.22, "alignment": "straddling (type I), with the lower conduction edge in Cu₂ZnGeS₄ and the higher valence edge in Cu₂ZnGeS₄"}, "standard_errors": {}, "definitions": {"valence_offset_eV": "The film's valence edge less the substrate's.", "conduction_offset_eV": "The film's conduction edge less the substrate's.", "work_of_separation_J_per_m2": "The energy to part the interface into two relaxed slabs, with the film still strained.", "shortest_distance_across_A": "The shortest distance between an atom of the substrate and one of the film.", "interface_dipole_eV": "How far joining raises the film's levels against the substrate's, from where a common vacuum level puts them."}, "search": ["the learned potential PET-MAD, with D3's dispersion, relaxed 64 placings of 2 pairs of endings, and has a work of separation of 1.06 J/m² for this one", "Cu₂ZnGeS₄ ends, before relaxing and in one cell of its face, in Cu, S₂ at 1.3 Å, ZnGe at 2.6 Å (the cut goes through a plane of Cu₂, and leaves it partly filled, with Cu)", "Lu₂O₃ ends, before relaxing and in one cell of its face, in O, Lu₂ at 1.2 Å, Lu₂ at 1.6 Å, O₇ at 2.4 Å (the cut goes through a plane of O₈, and leaves it partly filled, with O)"], "other_endings": ["in the same DFT with Lu₂O₃ ending in O₂, Lu₂ at 1.2 Å, Lu₂ at 1.6 Å, O₆ at 2.4 Å (the cut goes through a plane of O₈, and leaves it partly filled, with O₂), which ranks 0.24 J/m² behind: valence offset −2.33 eV, conduction offset +1.72 eV, dipole +0.07 eV and work of separation 0.76 J/m², with a bare ionisation energy of 7.81 eV for Lu₂O₃ and O–Cu nearest across (its joined cell's furthest atom, of Cu, moved 0.98 Å; less sure, for states deep in a bare slab's gap)"], "bonding": "shortest distance across 1.86 Å (O–Cu, the film's atom first); contacts within 1.17 times their covalent radii and 0.7 Å of both atoms' shortest: O–Cu 2.7 per nm² at 1.86–2.01 Å, O–Zn 0.9 per nm² at 1.96 Å, Lu–S 6.3 per nm² at 2.85–3.22 Å, Lu–Cu 0.9 per nm² at 2.99 Å, Lu–Zn 0.9 per nm² at 3.51 Å", "structure": {"cell_A": [[10.525, 0.0, 0.0], [0.0, 10.525, 0.0], [0.0, 0.0, 60.48]], "symbols": "Cu S S Zn Ge S S Cu Cu S S Zn Ge S S Cu Cu S S Zn Ge S S Cu Cu S S Zn Ge S S Cu Cu S S Zn Ge S S Cu Cu S S Zn Ge S S Cu Cu S S Zn Ge S S Cu Cu S S Zn Ge S S Cu Cu S S Zn Ge S S Cu Cu S S Zn Ge S S Cu Cu S S Zn Ge S S Cu Cu S S Zn Ge S S Cu Cu S S Zn Ge S S Cu Cu S S Zn Ge S S Cu Cu S S Zn Ge S S Cu Cu S S Zn Ge S S Cu Cu S S Zn Ge S S Cu Cu S S Zn Ge S S Cu Cu S S Zn Ge S S Cu Cu S S Zn Ge S S Cu O Lu Lu Lu Lu O O O O O O O O O O O Lu Lu Lu Lu Lu Lu Lu Lu O O O O O O O O O O O O Lu Lu Lu Lu Lu Lu Lu Lu O O O O O O O O O O O O Lu Lu Lu Lu Lu Lu Lu Lu O O O O O O O O O O O O Lu Lu Lu Lu Lu Lu Lu Lu O O O O O O O O O O O O Lu Lu Lu Lu Lu Lu Lu Lu O O O O O O O O O O O O Lu Lu Lu Lu Lu Lu Lu Lu O O O O O O O O O O O O Lu Lu Lu Lu Lu Lu Lu Lu O O O O O O O O O O O Lu Lu Lu Lu O", "substrate_atoms": 160, "positions_from_the_learned_potential_A": [[2.62, 0.0, 6.7], [1.22, 1.54, 6.96], [4.03, 3.74, 6.96], [10.52, 0.0, 8.29], [2.63, 2.63, 8.34], [1.36, 3.93, 9.69], [3.9, 1.35, 9.69], [0.0, 2.63, 10.97], [2.63, 0.0, 11.0], [3.99, 3.99, 12.29], [1.28, 1.28, 12.29], [2.63, 2.63, 13.63], [0.0, 0.0, 13.63], [3.99, 1.28, 14.98], [1.28, 3.99, 14.98], [2.63, 0.0, 16.28], [0.0, 2.63, 16.28], [1.36, 1.36, 17.58], [3.91, 3.91, 17.58], [0.0, 0.0, 18.92], [2.63, 2.63, 18.92], [1.36, 3.91, 20.27], [3.91, 1.36, 20.27], [0.0, 2.63, 21.57], [2.63, 0.0, 21.57], [3.99, 3.99, 22.87], [1.28, 1.28, 22.87], [2.63, 2.63, 24.21], [0.0, 0.0, 24.21], [3.99, 1.28, 25.56], [1.28, 3.99, 25.56], [2.68, 10.48, 26.83], [0.04, 2.6, 26.84], [1.43, 1.36, 28.13], [4.01, 4.04, 28.27], [0.02, 0.05, 29.51], [2.71, 2.66, 29.42], [1.17, 3.75, 30.78], [3.99, 1.57, 30.96], [2.37, 5.4, 31.36], [2.62, 5.27, 6.7], [1.22, 6.8, 6.96], [4.03, 9.0, 6.96], [10.52, 5.27, 8.29], [2.63, 7.9, 8.34], [1.36, 9.19, 9.69], [3.9, 6.61, 9.69], [0.0, 7.89, 10.97], [2.63, 5.27, 11.0], [3.99, 9.25, 12.29], [1.28, 6.54, 12.29], [2.63, 7.89, 13.63], [0.0, 5.26, 13.63], [3.99, 6.54, 14.98], [1.28, 9.25, 14.98], [2.63, 5.26, 16.28], [0.0, 7.89, 16.28], [1.36, 6.62, 17.58], [3.91, 9.17, 17.58], [0.0, 5.26, 18.92], [2.63, 7.89, 18.92], [1.36, 9.17, 20.27], [3.91, 6.62, 20.27], [0.0, 7.89, 21.57], [2.63, 5.26, 21.57], [3.99, 9.25, 22.87], [1.28, 6.54, 22.87], [2.63, 7.89, 24.21], [0.0, 5.26, 24.21], [3.99, 6.54, 25.56], [1.28, 9.25, 25.56], [2.7, 5.2, 26.85], [0.01, 7.89, 26.83], [1.33, 6.56, 28.1], [3.85, 9.16, 28.25], [10.39, 5.21, 29.33], [2.41, 7.92, 29.52], [1.09, 9.07, 30.92], [3.75, 6.95, 30.97], [2.67, 10.46, 31.1], [7.88, 0.0, 6.7], [6.48, 1.54, 6.96], [9.29, 3.74, 6.96], [5.26, 0.0, 8.29], [7.89, 2.63, 8.34], [6.62, 3.93, 9.69], [9.16, 1.35, 9.69], [5.27, 2.63, 10.97], [7.89, 0.0, 11.0], [9.25, 3.99, 12.29], [6.54, 1.28, 12.29], [7.89, 2.63, 13.63], [5.26, 0.0, 13.63], [9.25, 1.28, 14.98], [6.54, 3.99, 14.98], [7.89, 0.0, 16.28], [5.26, 2.63, 16.28], [6.62, 1.36, 17.58], [9.17, 3.91, 17.58], [5.26, 0.0, 18.92], [7.89, 2.63, 18.92], [6.62, 3.91, 20.27], [9.17, 1.36, 20.27], [5.26, 2.63, 21.57], [7.89, 0.0, 21.57], [9.25, 3.99, 22.87], [6.54, 1.28, 22.87], [7.89, 2.63, 24.21], [5.26, 0.0, 24.21], [9.25, 1.28, 25.56], [6.54, 3.99, 25.56], [7.91, 10.5, 26.81], [5.24, 2.66, 26.92], [6.56, 1.21, 28.13], [9.09, 3.81, 28.06], [5.28, 10.46, 29.62], [7.97, 2.38, 29.42], [6.64, 3.47, 30.75], [9.3, 1.38, 30.86], [7.83, 5.24, 31.05], [7.88, 5.27, 6.7], [6.48, 6.8, 6.96], [9.29, 9.0, 6.96], [5.26, 5.27, 8.29], [7.89, 7.9, 8.34], [6.62, 9.19, 9.69], [9.16, 6.61, 9.69], [5.27, 7.89, 10.97], [7.89, 5.27, 11.0], [9.25, 9.25, 12.29], [6.54, 6.54, 12.29], [7.89, 7.89, 13.63], [5.26, 5.26, 13.63], [9.25, 6.54, 14.98], [6.54, 9.25, 14.98], [7.89, 5.26, 16.28], [5.26, 7.89, 16.28], [6.62, 6.62, 17.58], [9.17, 9.17, 17.58], [5.26, 5.26, 18.92], [7.89, 7.89, 18.92], [6.62, 9.17, 20.27], [9.17, 6.62, 20.27], [5.26, 7.89, 21.57], [7.89, 5.26, 21.57], [9.25, 9.25, 22.87], [6.54, 6.54, 22.87], [7.89, 7.89, 24.21], [5.26, 5.26, 24.21], [9.25, 6.54, 25.56], [6.54, 9.25, 25.56], [7.84, 5.31, 26.87], [5.23, 7.92, 26.89], [6.64, 6.7, 28.22], [9.23, 9.21, 28.12], [5.37, 5.54, 29.82], [7.95, 8.03, 29.5], [6.74, 9.21, 30.97], [9.34, 6.74, 30.79], [7.85, 0.16, 32.19], [2.85, 8.52, 53.78], [9.33, 9.66, 52.59], [3.95, 9.73, 52.56], [7.01, 1.99, 52.24], [1.99, 7.26, 52.35], [5.83, 0.14, 51.97], [3.29, 5.74, 51.65], [0.43, 8.93, 51.71], [8.31, 3.5, 51.7], [8.19, 8.37, 51.61], [2.95, 0.66, 51.55], [0.96, 2.9, 51.46], [0.51, 6.11, 51.2], [5.7, 3.04, 51.08], [3.19, 8.47, 51.0], [8.57, 0.7, 51.49], [1.72, 9.97, 50.22], [1.79, 4.52, 50.52], [7.12, 4.42, 50.21], [7.0, 9.74, 50.28], [9.83, 2.41, 50.46], [4.24, 6.81, 50.12], [4.3, 1.65, 50.24], [9.74, 7.44, 50.27], [3.26, 3.22, 49.27], [8.5, 5.92, 49.31], [0.2, 0.71, 49.3], [5.57, 8.45, 49.35], [8.06, 3.09, 48.92], [5.99, 0.74, 49.01], [0.71, 8.39, 48.94], [2.78, 6.05, 48.87], [8.37, 8.77, 48.8], [0.37, 3.59, 48.82], [3.1, 0.41, 48.74], [5.66, 5.61, 48.96], [7.03, 7.19, 48.09], [1.69, 2.01, 48.1], [4.01, 4.55, 47.75], [4.72, 9.85, 47.75], [9.97, 9.85, 47.76], [9.32, 4.56, 47.74], [1.73, 7.21, 47.4], [7.01, 1.93, 47.42], [0.36, 5.64, 46.68], [8.38, 0.37, 46.67], [5.62, 3.53, 46.67], [3.12, 8.78, 46.68], [0.72, 0.8, 46.53], [2.77, 3.1, 46.53], [8.05, 6.07, 46.52], [5.96, 8.36, 46.53], [5.54, 0.69, 46.17], [0.27, 8.49, 46.17], [8.47, 3.21, 46.17], [3.22, 5.93, 46.17], [7.0, 4.58, 45.24], [7.0, 9.85, 45.24], [1.74, 9.84, 45.24], [1.74, 4.58, 45.24], [4.36, 7.55, 45.24], [9.65, 1.62, 45.24], [9.65, 6.88, 45.24], [4.36, 2.29, 45.24], [8.47, 8.48, 44.31], [3.22, 0.67, 44.31], [5.54, 5.95, 44.31], [0.27, 3.23, 44.31], [2.76, 8.36, 43.95], [0.72, 6.06, 43.95], [5.96, 3.09, 43.95], [8.05, 0.81, 43.95], [3.12, 3.52, 43.8], [5.62, 8.79, 43.8], [8.38, 5.63, 43.8], [0.36, 0.38, 43.8], [1.74, 1.95, 43.09], [7.0, 7.21, 43.1], [9.29, 9.84, 42.76], [9.98, 4.59, 42.75], [4.72, 4.59, 42.76], [4.03, 9.84, 42.75], [7.01, 1.95, 42.42], [1.74, 7.21, 42.41], [5.62, 0.38, 41.71], [3.12, 5.63, 41.71], [0.36, 8.79, 41.71], [8.38, 3.52, 41.71], [5.98, 6.06, 41.57], [8.03, 8.36, 41.56], [2.79, 0.81, 41.56], [0.7, 3.1, 41.56], [0.27, 5.95, 41.2], [5.53, 3.23, 41.2], [3.21, 8.48, 41.2], [8.48, 0.67, 41.2], [1.74, 9.84, 40.27], [1.74, 4.58, 40.27], [7.0, 4.58, 40.27], [7.01, 9.84, 40.27], [9.63, 2.29, 40.27], [4.38, 6.88, 40.27], [4.38, 1.62, 40.27], [9.63, 7.55, 40.27], [3.21, 3.22, 39.35], [8.48, 5.93, 39.34], [0.27, 0.69, 39.35], [5.53, 8.49, 39.34], [8.02, 3.1, 38.98], [5.98, 0.8, 38.98], [0.7, 8.36, 38.99], [2.79, 6.07, 38.99], [8.38, 8.78, 38.84], [0.36, 3.53, 38.84], [3.12, 0.37, 38.84], [5.63, 5.64, 38.83], [7.02, 7.21, 38.12], [1.73, 1.97, 38.1], [4.02, 4.58, 37.77], [4.72, 9.86, 37.76], [9.95, 9.86, 37.75], [9.31, 4.58, 37.76], [1.74, 7.24, 37.41], [7.04, 1.91, 37.43], [0.39, 5.65, 36.72], [8.38, 0.34, 36.66], [5.65, 3.51, 36.8], [3.11, 8.82, 36.51], [0.67, 0.82, 36.57], [2.76, 3.14, 36.55], [8.06, 6.05, 36.59], [5.95, 8.35, 36.63], [5.5, 0.69, 36.25], [0.27, 8.51, 36.19], [8.55, 3.19, 36.2], [3.21, 5.97, 36.19], [7.04, 4.5, 35.33], [6.95, 9.87, 35.1], [1.64, 10.03, 35.26], [1.76, 4.65, 35.23], [4.51, 7.57, 35.36], [9.52, 1.52, 35.05], [9.6, 6.93, 35.25], [4.4, 2.28, 35.29], [8.27, 8.31, 34.41], [3.06, 0.88, 34.41], [5.58, 5.94, 34.39], [0.28, 3.2, 34.09], [0.62, 6.03, 33.91], [5.9, 3.17, 34.05], [7.9, 0.83, 33.94], [3.11, 3.71, 33.73], [5.5, 8.7, 33.9], [8.35, 5.48, 33.84], [0.46, 0.45, 33.79], [1.79, 1.93, 33.14], [6.87, 7.27, 33.17], [9.99, 4.72, 32.88], [4.93, 4.52, 32.92], [6.05, 5.96, 31.67]], "relaxed_positions_A": [[2.62, 0.0, 6.7], [1.22, 1.54, 6.96], [4.03, 3.74, 6.96], [10.52, 0.0, 8.29], [2.63, 2.63, 8.34], [1.36, 3.93, 9.69], [3.9, 1.35, 9.69], [0.0, 2.63, 10.97], [2.63, 0.0, 11.0], [3.99, 3.99, 12.29], [1.28, 1.28, 12.29], [2.63, 2.63, 13.63], [0.0, 0.0, 13.63], [3.99, 1.28, 14.98], [1.28, 3.99, 14.98], [2.63, 0.0, 16.28], [0.0, 2.63, 16.28], [1.36, 1.36, 17.58], [3.91, 3.91, 17.58], [0.0, 0.0, 18.92], [2.63, 2.63, 18.92], [1.36, 3.91, 20.27], [3.91, 1.36, 20.27], [0.0, 2.63, 21.57], [2.63, 0.0, 21.57], [3.99, 3.99, 22.87], [1.28, 1.28, 22.87], [2.63, 2.63, 24.21], [0.0, 0.0, 24.21], [3.99, 1.28, 25.56], [1.28, 3.99, 25.56], [2.68, 10.47, 26.86], [0.02, 2.62, 26.85], [1.44, 1.39, 28.12], [4.02, 4.03, 28.29], [0.02, 0.08, 29.49], [2.67, 2.7, 29.46], [1.41, 3.97, 30.83], [3.94, 1.53, 30.97], [1.98, 6.41, 32.45], [2.62, 5.27, 6.7], [1.22, 6.8, 6.96], [4.03, 9.0, 6.96], [10.52, 5.27, 8.29], [2.63, 7.9, 8.34], [1.36, 9.19, 9.69], [3.9, 6.61, 9.69], [0.0, 7.89, 10.97], [2.63, 5.27, 11.0], [3.99, 9.25, 12.29], [1.28, 6.54, 12.29], [2.63, 7.89, 13.63], [0.0, 5.26, 13.63], [3.99, 6.54, 14.98], [1.28, 9.25, 14.98], [2.63, 5.26, 16.28], [0.0, 7.89, 16.28], [1.36, 6.62, 17.58], [3.91, 9.17, 17.58], [0.0, 5.26, 18.92], [2.63, 7.89, 18.92], [1.36, 9.17, 20.27], [3.91, 6.62, 20.27], [0.0, 7.89, 21.57], [2.63, 5.26, 21.57], [3.99, 9.25, 22.87], [1.28, 6.54, 22.87], [2.63, 7.89, 24.21], [0.0, 5.26, 24.21], [3.99, 6.54, 25.56], [1.28, 9.25, 25.56], [2.7, 5.2, 26.87], [-0.0, 7.89, 26.83], [1.31, 6.56, 28.08], [3.84, 9.13, 28.28], [10.48, 5.17, 29.39], [2.37, 7.88, 29.53], [1.02, 9.06, 30.89], [3.56, 6.89, 31.07], [2.64, 10.41, 31.14], [7.88, 0.0, 6.7], [6.48, 1.54, 6.96], [9.29, 3.74, 6.96], [5.26, 0.0, 8.29], [7.89, 2.63, 8.34], [6.62, 3.93, 9.69], [9.16, 1.35, 9.69], [5.27, 2.63, 10.97], [7.89, 0.0, 11.0], [9.25, 3.99, 12.29], [6.54, 1.28, 12.29], [7.89, 2.63, 13.63], [5.26, 0.0, 13.63], [9.25, 1.28, 14.98], [6.54, 3.99, 14.98], [7.89, 0.0, 16.28], [5.26, 2.63, 16.28], [6.62, 1.36, 17.58], [9.17, 3.91, 17.58], [5.26, 0.0, 18.92], [7.89, 2.63, 18.92], [6.62, 3.91, 20.27], [9.17, 1.36, 20.27], [5.26, 2.63, 21.57], [7.89, 0.0, 21.57], [9.25, 3.99, 22.87], [6.54, 1.28, 22.87], [7.89, 2.63, 24.21], [5.26, 0.0, 24.21], [9.25, 1.28, 25.56], [6.54, 3.99, 25.56], [7.9, 10.51, 26.81], [5.25, 2.65, 26.92], [6.57, 1.22, 28.14], [9.1, 3.84, 28.08], [5.28, 10.45, 29.64], [7.97, 2.42, 29.44], [6.62, 3.4, 30.81], [9.37, 1.46, 30.86], [7.8, 5.18, 31.11], [7.88, 5.27, 6.7], [6.48, 6.8, 6.96], [9.29, 9.0, 6.96], [5.26, 5.27, 8.29], [7.89, 7.9, 8.34], [6.62, 9.19, 9.69], [9.16, 6.61, 9.69], [5.27, 7.89, 10.97], [7.89, 5.27, 11.0], [9.25, 9.25, 12.29], [6.54, 6.54, 12.29], [7.89, 7.89, 13.63], [5.26, 5.26, 13.63], [9.25, 6.54, 14.98], [6.54, 9.25, 14.98], [7.89, 5.26, 16.28], [5.26, 7.89, 16.28], [6.62, 6.62, 17.58], [9.17, 9.17, 17.58], [5.26, 5.26, 18.92], [7.89, 7.89, 18.92], [6.62, 9.17, 20.27], [9.17, 6.62, 20.27], [5.26, 7.89, 21.57], [7.89, 5.26, 21.57], [9.25, 9.25, 22.87], [6.54, 6.54, 22.87], [7.89, 7.89, 24.21], [5.26, 5.26, 24.21], [9.25, 6.54, 25.56], [6.54, 9.25, 25.56], [7.83, 5.32, 26.89], [5.22, 7.93, 26.89], [6.6, 6.69, 28.23], [9.23, 9.22, 28.1], [5.34, 5.49, 29.84], [7.94, 8.02, 29.49], [6.78, 9.23, 30.99], [9.3, 6.68, 30.78], [7.92, 0.2, 32.12], [2.88, 8.52, 53.64], [9.36, 9.67, 52.45], [3.98, 9.73, 52.42], [7.03, 2.0, 52.1], [2.01, 7.27, 52.22], [5.86, 0.15, 51.83], [3.32, 5.74, 51.51], [0.46, 8.93, 51.58], [8.34, 3.51, 51.56], [8.22, 8.37, 51.47], [2.98, 0.66, 51.41], [0.99, 2.91, 51.33], [0.53, 6.11, 51.07], [5.73, 3.04, 50.94], [3.22, 8.48, 50.87], [8.6, 0.71, 51.36], [1.75, 9.97, 50.09], [1.82, 4.52, 50.38], [7.15, 4.42, 50.07], [7.03, 9.74, 50.15], [9.85, 2.41, 50.33], [4.27, 6.81, 49.99], [4.33, 1.65, 50.11], [9.77, 7.44, 50.13], [3.29, 3.22, 49.13], [8.53, 5.92, 49.17], [0.23, 0.71, 49.16], [5.6, 8.45, 49.21], [8.09, 3.1, 48.78], [6.02, 0.75, 48.87], [0.74, 8.4, 48.8], [2.81, 6.05, 48.74], [8.4, 8.77, 48.67], [0.4, 3.59, 48.69], [3.13, 0.41, 48.61], [5.69, 5.61, 48.83], [7.06, 7.19, 47.96], [1.72, 2.02, 47.96], [4.04, 4.56, 47.61], [4.75, 9.85, 47.61], [10.0, 9.85, 47.62], [9.35, 4.56, 47.61], [1.76, 7.22, 47.27], [7.04, 1.94, 47.28], [0.39, 5.65, 46.54], [8.41, 0.37, 46.54], [5.65, 3.53, 46.54], [3.15, 8.79, 46.54], [0.75, 0.8, 46.4], [2.8, 3.1, 46.39], [8.08, 6.07, 46.39], [5.99, 8.36, 46.39], [5.57, 0.69, 46.03], [0.3, 8.5, 46.03], [8.5, 3.22, 46.03], [3.25, 5.94, 46.03], [7.03, 4.59, 45.1], [7.03, 9.85, 45.1], [1.77, 9.85, 45.1], [1.77, 4.59, 45.1], [4.39, 7.55, 45.1], [9.68, 1.62, 45.1], [9.67, 6.88, 45.1], [4.39, 2.29, 45.1], [8.5, 8.48, 44.18], [3.25, 0.67, 44.17], [5.56, 5.95, 44.18], [0.3, 3.23, 44.17], [2.79, 8.37, 43.81], [0.75, 6.07, 43.81], [5.99, 3.1, 43.82], [8.08, 0.81, 43.82], [3.15, 3.52, 43.67], [5.65, 8.79, 43.67], [8.41, 5.64, 43.67], [0.39, 0.38, 43.66], [1.77, 1.95, 42.96], [7.03, 7.22, 42.97], [9.32, 9.84, 42.62], [10.01, 4.59, 42.62], [4.75, 4.59, 42.62], [4.06, 9.84, 42.62], [7.04, 1.95, 42.29], [1.77, 7.22, 42.28], [5.65, 0.38, 41.58], [3.15, 5.64, 41.57], [0.39, 8.79, 41.57], [8.41, 3.52, 41.58], [6.01, 6.07, 41.43], [8.06, 8.37, 41.43], [2.81, 0.81, 41.42], [0.73, 3.1, 41.43], [0.3, 5.96, 41.07], [5.56, 3.24, 41.07], [3.24, 8.48, 41.07], [8.51, 0.68, 41.07], [1.77, 9.85, 40.14], [1.77, 4.59, 40.14], [7.03, 4.59, 40.14], [7.03, 9.85, 40.14], [9.66, 2.29, 40.14], [4.41, 6.88, 40.14], [4.41, 1.62, 40.14], [9.66, 7.55, 40.14], [3.24, 3.22, 39.21], [8.51, 5.94, 39.21], [0.3, 0.69, 39.21], [5.56, 8.5, 39.21], [8.05, 3.1, 38.85], [6.01, 0.8, 38.85], [0.73, 8.36, 38.85], [2.82, 6.07, 38.85], [8.41, 8.79, 38.7], [0.39, 3.53, 38.7], [3.15, 0.37, 38.7], [5.65, 5.65, 38.7], [7.05, 7.21, 38.01], [1.76, 1.96, 38.0], [4.05, 4.58, 37.68], [4.76, 9.87, 37.65], [9.99, 9.85, 37.65], [9.32, 4.57, 37.65], [1.76, 7.24, 37.29], [7.06, 1.91, 37.31], [0.39, 5.66, 36.57], [8.41, 0.35, 36.56], [5.67, 3.5, 36.69], [3.13, 8.8, 36.42], [0.7, 0.8, 36.48], [2.78, 3.15, 36.48], [8.08, 6.04, 36.49], [5.99, 8.37, 36.54], [5.55, 0.69, 36.13], [0.3, 8.49, 36.08], [8.55, 3.19, 36.1], [3.22, 5.96, 36.09], [7.05, 4.51, 35.24], [6.99, 9.87, 35.03], [1.67, 10.04, 35.18], [1.79, 4.6, 35.21], [4.55, 7.57, 35.3], [9.56, 1.51, 35.01], [9.6, 6.92, 35.15], [4.43, 2.29, 35.21], [8.26, 8.27, 34.35], [3.07, 0.89, 34.36], [5.62, 5.95, 34.33], [0.31, 3.21, 34.1], [0.7, 6.01, 33.73], [5.88, 3.24, 33.97], [7.96, 0.83, 33.88], [3.11, 3.68, 33.73], [5.54, 8.7, 33.85], [8.42, 5.46, 33.77], [0.49, 0.48, 33.73], [1.83, 1.96, 33.12], [6.87, 7.27, 33.11], [9.98, 4.6, 32.81], [4.86, 4.58, 32.9], [6.02, 5.95, 31.63]], "largest_force_eV_per_A": 0.056}, "notes_on_the_results": {"known_limit": "Where our DFT code holds a lanthanide's 4f shell in the core, it uses pslibrary's PAW files with an added f projector. That projector was set by agreement with VASP, so a repeat in VASP isn't wholly independent. Our DFT code often warns that a k-mesh, which is shifted off Γ, lacks the crystal's symmetry. For 107 bulk crystals with that warning, the HSE06 gaps were within 0.1 eV of VASP's. Its effect on the slabs is untested. ", "warnings": ["Cu₂ZnGeS₄'s bare levels, and so the dipole, are those of its partly filled plane, and may be far from a real surface's. So may the line-up, where the crystals hardly bond.", "Alone, the slab of Lu₂O₃ has states deep in its gap, as a face that isn't fully reconstructed does. Its bare levels, the dipole and the work may therefore be far from a real surface's, and so may the line-up where the crystals hardly bond.", "The joined cell has rearranged, moving an atom of Cu in Cu₂ZnGeS₄ by 1.4 Å, and another search could end elsewhere.", "The crystals have begun to react or mix, and the values include that. These atoms have lost at least half of their shortest bonds to their own crystal, and are bonded to the other: 1 Cu of Cu₂ZnGeS₄ (from S to O)."]}, "run_times": ["structure search with the learned potential PET-MAD and D3 (320 atoms): 1,117 s on 16 vCPUs (AMD EPYC).", "r²SCAN+rVV10 potentials and edges of a bulk crystal in our DFT code (8 atoms): 7 s on 16 vCPUs (AMD EPYC).", "HSE06 band edges of a bulk crystal in our DFT code (8 atoms): 18 s on 16 vCPUs (AMD EPYC).", "r²SCAN+rVV10 potentials and edges of a bulk crystal in our DFT code (40 atoms): 13 s on 16 vCPUs (AMD EPYC).", "HSE06 band edges of a bulk crystal in our DFT code (40 atoms): 102 s on 60 vCPUs (AMD EPYC).", "r²SCAN+rVV10 relaxation of a slab in our DFT code, 4 runs (320 atoms): 5,851 to 10,110 s each on 60 vCPUs (Intel Xeon).", "r²SCAN+rVV10 single point of a slab in our DFT code, 2 runs (320 atoms): 2,187 to 3,254 s each on 60 vCPUs (Intel Xeon).", "r²SCAN+rVV10 relaxation of a slab in our DFT code (160 atoms): 229 s on 16 vCPUs (AMD EPYC).", "r²SCAN+rVV10 single point of a slab in our DFT code (160 atoms): 130 s on 16 vCPUs (Intel Xeon).", "r²SCAN+rVV10 relaxation of a slab in our DFT code, 2 runs (160 atoms): 1,840 to 2,364 s each on 16 vCPUs (Intel Xeon).", "r²SCAN+rVV10 single point of a slab in our DFT code, 2 runs (160 atoms): 644 to 791 s each on 16 vCPUs (Intel Xeon)."]}